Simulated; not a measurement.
{"reaction": "MoH(O)2I + SiH4 → MoH2(O)2 + SiH3I", "what": "Exchange of ligands in the gas: I on Mo changes places with H on the Si of SiH4.", "about": "One reaction of two uncharged molecules in the gas. The first is a precursor for atomic layer or chemical vapour deposition, a fragment of one or the product of its earlier exchanges, and the other a co-reactant, etchant, by-product or radical that it may meet. Such reactions run where doses overlap, and are only analogues of those on a surface. The reaction was listed by rule, so the same pair may react faster in another way, and its molecules may never have been made. Each is taken as a monomer, though some, such as BH3 and many of Al's, dimerise. Formulas show which atoms are joined, and no multiple bonds.", "method": {"program": "PySCF 2.15.1, in Gaussian basis sets with density fitting. Elements beyond Kr have scalar-relativistic core potentials, and lighter ones no relativity.", "search": "The learned potential OrbMol-v2 searched each molecule's shapes, conformers and spins. It sought the path from random guesses with the bonds half made, and by drawing the free molecules together, and followed each saddle down on both sides. Isomers of one complex are taken to interconvert freely.", "structures": "The lowest few forms of each molecule and the lowest path's saddles were relaxed in ωB97X-D3(BJ), in def2-TZVP with def2-SVP on C and H. So were that path's intermediates, and the reactants' complex and the deepest one where the potential binds them by over 34 kJ/mol, in one whole spin. That functional also gave the harmonic vibrations (by finite differences), the dipoles, the Mayer bond orders and the Hirshfeld charges, whose free atoms are spherical, spin-restricted Hartree–Fock ones.", "energies": "Single points on those structures in def2-TZVPD, with no counterpoise correction. ωB97M-V is the main method, and each molecule has the spin that is lowest in it. Open shells are unrestricted, and so is a singlet saddle, pair's complex or molecule with a partly filled d shell, where ωB97X-D3(BJ) finds that lower. Those states were tested for stability only in that functional, from which the others start. The d⁰ molecules of Cr, Ru and Os were tested too, unless a doubt says otherwise, but are taken as open shells only where all four functionals prefer that by 8 kJ/mol or more, since exact exchange favours it. Other singlet molecules are restricted and untested. r²SCAN has no exact exchange, and usually puts barriers too low. Spin–orbit coupling is left out, but for the levels of free O, OH and halogen atoms, which are from separate first-order PBE0 runs in our DFT code.", "CCSD(T)": "On restricted Hartree–Fock orbitals with a frozen core, in def2-TZVPP, plus MP2's change on going to def2-QZVPP. It isn't extrapolated to a complete basis. Transition metals' outer s and p shells, and the d shells of Ga to Br and In to I, are correlated in these valence bases with no counterpoise correction, which overbinds their saddles and complexes (by up to 26 kJ/mol, or 39%, in a few tests in MP2).", "thermal_terms": "Ideal gases at 1 bar, of rigid rotors with unscaled harmonic vibrations, each in one conformer. The entropy of modes under about 100 cm⁻¹ is damped by Grimme's formula. All the methods share these terms.", "rates": "Transition-state theory from the free reactants over each saddle, with Eckart's tunnelling. That is in series with their meeting, as hard spheres 5 Å across, and with the products' parting, by detailed balance with such a meeting (or for a single product, with its falling apart at kT/h). They're forward rates, in the limit of high pressure, with any complex in a steady state. An error of 10 kJ/mol changes one eightfold at 300 °C. The shared entropies' error can be tenfold too, and isn't in the spread."}, "known_errors": ["Against measurements on small molecules, ωB97M-V missed three of our five marks. Its reaction enthalpies are off by 7 kJ/mol on average (8%) in 27 cases with no transition metal, which passed, and by 20 (24%) in 14 with one, which missed. Its 16 rates of abstraction are off threefold on average, which passed. Its 12 other rates are off twentyfold, and their changes between like cases by 106%, which missed. The worst are its only two of transition metals: Ti(NMe2)4 with NH3 is ten million times too slow, for no known reason, and Fe(CO)4 with H2, which changes spin, 20,000 times too fast. Its 20 activation energies are off by 7 kJ/mol (42%), which missed. In that order CCSD(T), which lacks that Ti case, is off by 6%, 16%, elevenfold, eightfold and 21%. Four more cases have no calculated rate. Nearly all the rates are of silanes and germanes, and none is of Mo, W, Ru, Rh or Ir, nor of an exchange between centres, a silylation, an addition to an oxo or a transfer of O.", "In 47 random cases with a rate, most of them small, a separate search from other random starts gave one over ten times higher in 1 (2%), by 300,000 times, and over ten times lower in 2.", "DFT refines only the potential's lowest saddle for a stage, unless that fails. "], "molecules": {"MoH(O)2I": {"spin": "singlet", "reacting_bonds": ["Mo–I 2.57 Å, order 1.12"], "charges_e": ["Mo +0.79"], "dipole_D": 1.96, "symmetry_number": 1}, "SiH4": {"spin": "singlet", "reacting_bonds": ["Si–H 1.48 Å, order 0.96"], "charges_e": ["Si +0.29"], "dipole_D": 0.0, "symmetry_number": 12}, "MoH2(O)2": {"spin": "singlet", "reacting_bonds": ["Mo–H 1.72 Å, order 0.94"], "charges_e": ["Mo +0.86"], "dipole_D": 2.39, "symmetry_number": 2}, "SiH3I": {"spin": "singlet", "reacting_bonds": ["Si–I 2.42 Å, order 1.14"], "charges_e": ["Si +0.28"], "dipole_D": 1.18, "symmetry_number": 3}}, "reaction_enthalpy_at_298_K_kJ_mol": {"ωB97M-V": 67.0, "PW6B95-D3(BJ)": 77.4, "PBE0-D3(BJ)": 73.7, "r²SCAN-D4": 80.7, "CCSD(T)": 83.6, "range": "16.6 kJ/mol, 22% of their mean size", "signs": "agree"}, "of_which_zero_point_kJ_mol": 0.6, "reaction_entropy_at_298_K_J_mol_K": 6.8, "ωB97M-V_reaction_free_energy_at_1_bar_kJ_mol": {"100 °C": 64.4, "200 °C": 63.6, "300 °C": 62.9, "400 °C": 62.1}, "paths": [{"whole_spin": "singlet", "tries": 192, "path": "The lowest found. A lower one may exist.", "stages": [{"saddle_between": "the reactants' complex and the products' complex, by descents in DFT", "imaginary_mode_cm-1": "208i", "enthalpy_over_the_free_reactants_at_298_K_kJ_mol": {"ωB97M-V": 80.8, "PW6B95-D3(BJ)": 73.8, "PBE0-D3(BJ)": 66.3, "r²SCAN-D4": 76.9, "CCSD(T)": 80.9, "range": "14.6 kJ/mol, 19% of their mean size", "signs": "agree"}, "of_which_zero_point_kJ_mol": 7.2, "entropy_at_298_K_J_mol_K": -146.5, "parting": ["Mo–I 2.72 Å, order 0.72", "Si–H 1.71 Å, order 0.38"], "forming": ["Mo–H 1.79 Å, order 0.52", "Si–I 2.71 Å, order 0.63"], "other_bonds_between_the_two": ["Mo–Si 3.00 Å, order 0.28"], "charge_on_the_first_reactants_atoms_e": -0.02, "structure_Å": "Mo 0.00 0.00 0.00; H 1.51 0.42 -0.63; I -2.19 1.33 0.90; O -0.56 -0.96 -1.26; O 0.51 -0.86 1.35; Si -0.77 2.75 -0.91; H -2.01 3.54 -1.07; H 0.30 3.75 -0.63; H -0.59 1.98 -2.17; H 0.39 1.75 -0.14"}], "lowest_complexes_found": [{"what": "the products' complex", "enthalpy_over_the_free_reactants_at_298_K_kJ_mol": {"ωB97M-V": 22.3, "PW6B95-D3(BJ)": 25.9, "PBE0-D3(BJ)": 18.8, "r²SCAN-D4": 33.4, "range": "14.6 kJ/mol, 58% of their mean size", "signs": "agree"}, "entropy_at_298_K_J_mol_K": -136.5, "parting": ["Mo–I 2.85 Å, order 0.57", "Si–H 2.74 Å, order 0.02"], "forming": ["Mo–H 1.71 Å, order 0.89", "Si–I 2.46 Å, order 1.00"], "charge_on_the_first_reactants_atoms_e": -0.05}]}], "rates": {"°C": [100, 200, 300, 400], "log10_rate_constant_cm3_per_molecule_and_s": {"ωB97M-V": [-25.4, -22.8, -21.2, -19.9], "PW6B95-D3(BJ)": [-24.4, -22.1, -20.5, -19.4], "PBE0-D3(BJ)": [-23.4, -21.3, -19.8, -18.8], "r²SCAN-D4": [-24.9, -22.4, -20.8, -19.6], "CCSD(T)": [-25.4, -22.9, -21.2, -20.0], "range": [2.0, 1.6, 1.4, 1.2]}, "ωB97M-V_log10_chance_per_collision": [-16.0, -13.5, -11.9, -10.7], "ωB97M-V_limited_at_300_°C_by": "a saddle", "ωB97M-V_tunnelling_factor_at_the_highest_saddle": [1.0, 1.0, 1.0, 1.0]}, "run_times": ["search over shapes, conformers and spins, with the learned potential OrbMol-v2, 4 runs (5 atoms): 13 to 15 s each on 4 vCPUs (AMD EPYC, Intel Xeon).", "ωB97X-D3(BJ) relaxations and vibrations, and single points in four functionals, in PySCF (5 atoms): 144 s on 8 vCPUs (AMD EPYC).", "ωB97X-D3(BJ) relaxations and vibrations, and single points in four functionals, in PySCF, 3 runs (5 atoms): 24 to 118 s each on 4 vCPUs (AMD EPYC).", "search for a reaction's path, with the learned potential OrbMol-v2, 2 runs (10 atoms): 190 to 345 s each on 16 vCPUs (AMD EPYC).", "ωB97X-D3(BJ) saddle search and vibrations, and single points in four functionals, in PySCF (10 atoms): 1,782 s on 8 vCPUs (AMD EPYC).", "ωB97X-D3(BJ) relaxation of a complex, its vibrations, and single points in four functionals, in PySCF (10 atoms): 868 s on 8 vCPUs (AMD EPYC).", "CCSD(T) in a triple-zeta basis, and MP2 in that and a quadruple-zeta one, in PySCF (10 atoms): 1,255 s on 16 vCPUs (AMD EPYC).", "CCSD(T) in a triple-zeta basis, and MP2 in that and a quadruple-zeta one, in PySCF (5 atoms): 176 s on 8 vCPUs (AMD EPYC).", "CCSD(T) in a triple-zeta basis, and MP2 in that and a quadruple-zeta one, in PySCF, 3 runs (5 atoms): 38 to 125 s each on 4 vCPUs (AMD EPYC)."]}